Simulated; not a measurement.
{"subject": "Diffusion of B as an interstitial along the (101)[010] symmetric tilt boundary of CuAl2 (θ phase)", "series": ["Interstitials diffusing along the (101)[010] symmetric tilt boundary of CuAl2 (θ phase), in which the moving element changes", "Diffusion of B as an interstitial along grain boundaries of CuAl2 (θ phase), in which the boundary changes"], "method": "Plane-wave PAW r²SCAN, at a cutoff of 450 eV, with no spin–orbit coupling, zero-point energy, tunnelling or entropy. The periodic cell has 168 sites and one defect, 9.8 Å from its images. Its size is fixed, as are the atoms at its second boundary, 13.3 Å away. The perfect crystal's cell has 96 sites, and meshes that are about as dense. A learned potential proposed the defect's forms and the hops between them, some of several atoms at once, within about 4.5 Å of the boundary. An optimiser of ours then relaxed on r²SCAN's forces the forms that might be lowest, and the forms and saddles of the lowest routes, aiming at 0.03 eV/Å, on 4 k-points and with a Gaussian smearing of 0.25 eV. Those runs had no spin. Hops in which atoms pass from site to site in a ring round the cell, or that take an antisite about half its width from the rest of the defect, were left out. Each relaxed hop was traced from end to end, in steps that move no atom by more than about 1 Å, so a short one may have no points but its ends and its top. No frequencies were calculated. Each energy is a single point on 23 k-points, with a search for lower electronic states, extrapolated from a smearing of 0.15 eV. There the program solves a few k-points and interpolates to the rest, and the search's trials take a coarser mesh. The other methods are such single points on r²SCAN's deciding structures, on 23 k-points, scaled to their own volume of CuAl2: PBEsol (360 eV, lengths × 1.0011) and RPBE (360 eV, lengths × 1.0199). Lengths, charges and moments are r²SCAN's. A route is a chain of hops that carries B on without end, at least partly along the named direction, and its migration barrier is its highest point over that defect's lowest form. Each migration barrier counts from the lowest state in its own cell, so where the boundary binds the mover it can have a higher one than the crystal and still carry more.", "known_errors": "In random cases without a gap, a second search, twice as hard and on another potential, changed the easiest direction's value by 0.03 eV on average (2% of the mean value), and by over 0.1 eV in 4 of 32, and the other direction's by 0.02 eV on average (1% of the mean value), and by over 0.1 eV in 3 of 32. In tests, mostly of metals' grain boundaries, a new search in a cell of about twice the area changed the easiest direction's value by 0.15 eV on average (8% of the mean value), and by over 0.1 eV in 7 of 12, and the other direction's by 0.13 eV on average (6% of the mean value), and by over 0.1 eV in 3 of 11. One ordered boundary or interface at 0 K isn't a real one, which is more disordered and has many routes.", "lab_check": "Too few measurements could be compared to pass or fail our migration barriers in conducting compounds. The mean error of r²SCAN was 1.56 eV for 3 loosely measured activation energies of guests in films of TiN (205% of their size, with all of ours too high). Such measurements disagree widely, and a film may have open gaps between its grains.", "clean_boundary": {"method": "r²SCAN", "crystal": "θ phase", "disorientation_deg": 77.37, "energy_J_m2": 0.232, "excess_volume_A": 0.16, "work_of_separation_J_m2": 2.21, "roomiest_hole_radius_A": 1.97, "roomiest_hole_radius_in_the_bulk_A": 1.85, "repeat_in_coincidence_cells": 1, "found_by": "A search of 2,770 trials on interatomic potentials, ranked by the learned PET-MAD, varied the grains' slide, the boundary's number of atoms and its repeat, at the crystal's composition. r²SCAN relaxed the lowest candidates, and this is the lowest of those that ended soundly, or the simplest that ties with it. Another form lies within 3% of its energy."}, "in_the_perfect_crystal": [{"defect": "B as an interstitial", "searched": {"PET-MAD": {"starts": 27, "forms": 2, "paths": 27}, "r²SCAN": {"forms": 2, "paths": 2}}, "forms": [{"form": "A", "B": {"neighbours_A": {"Al": [2.01, 2.11, 2.11, 2.3, 2.38], "Cu": [2.34, 2.34]}, "next_atom_beyond_those_A": 3.34, "Voronoi_volume_A3": 10.2}, "over_the_lowest_form_eV": {"r²SCAN": 0.0}}, {"form": "B", "B": {"neighbours_A": {"Al": [2.07, 2.12, 2.13, 2.43, 2.44], "Cu": [2.44, 2.45, 2.45, 2.46]}, "next_atom_beyond_those_A": 3.75, "Voronoi_volume_A3": 9.9, "Bader_charge_e": -2.58}, "over_the_lowest_form_eV": {"r²SCAN": 0.23}}], "main_hops": [{"hop": 1, "between_forms": ["A", "A"], "atoms_that_move_A": [["B", 1.12]], "B_at_the_top": {"neighbours_A": {"Al": [2.02, 2.02, 2.19, 2.19], "Cu": [2.21]}, "next_atom_beyond_those_A": 2.67, "Voronoi_volume_A3": 10.4}, "top_over_its_two_ends_eV": {"r²SCAN": [0.13, 0.13]}, "top_over_the_lowest_form_eV": {"r²SCAN": 0.13}}, {"hop": 2, "between_forms": ["B", "A"], "atoms_that_move_A": [["B", 1.25]], "B_at_the_top": {"neighbours_A": {"Al": [2.11, 2.11, 2.13, 2.17], "Cu": [2.22, 2.23]}, "next_atom_beyond_those_A": 2.83, "Voronoi_volume_A3": 10.2, "Bader_charge_e": -2.46}, "top_over_its_two_ends_eV": {"r²SCAN": [0.05, 0.28]}, "top_over_the_lowest_form_eV": {"r²SCAN": 0.28}}], "lowest_route_in_any_direction": {"hops_in_a_repeat": 6, "repeat_A": 4.8, "highest_hop": 2, "migration_barrier_eV": {"r²SCAN": 0.28, "PBEsol": 0.27, "RPBE": 0.25}}}], "at_the_boundary": [{"defect": "B as an interstitial", "searched": {"PET-MAD": {"starts": 106, "forms": 19, "paths": 472}, "r²SCAN": {"forms": 4, "paths": 4, "further_tops_looked_at": 4}}, "forms": [{"form": "A", "B": {"height_A": 1.47, "neighbours_A": {"Al": [2.14, 2.17, 2.2, 2.29, 2.4], "Cu": [2.22, 2.32]}, "next_atom_beyond_those_A": 3.13, "Voronoi_volume_A3": 10.6}, "over_the_lowest_form_eV": {"r²SCAN": 0.0}}, {"form": "B", "B": {"height_A": 1.3, "neighbours_A": {"Cu": [2.12, 2.25], "Al": [2.14, 2.16, 2.2, 2.27, 2.39]}, "next_atom_beyond_those_A": 3.2, "Voronoi_volume_A3": 10.4}, "over_the_lowest_form_eV": {"r²SCAN": 0.48}}, {"form": "C", "B": {"height_A": 0.01, "neighbours_A": {"Al": [2.12, 2.18, 2.19, 2.21], "Cu": [2.25, 2.26, 2.28]}, "next_atom_beyond_those_A": 2.85, "Voronoi_volume_A3": 10.3}, "over_the_lowest_form_eV": {"r²SCAN": 0.62}}, {"form": "D", "B": {"height_A": 0.26, "neighbours_A": {"Al": [2.1, 2.12, 2.18, 2.3, 2.52], "Cu": [2.28, 2.64]}, "next_atom_beyond_those_A": 3.16, "Voronoi_volume_A3": 11.3}, "atoms_between_sites": ["Al", "B"], "host_atoms_well_off_their_sites": 1, "over_the_lowest_form_eV": {"r²SCAN": 0.92}}], "main_hops": [{"hop": 1, "between_forms": ["A", "B"], "atoms_that_move_A": [["B", 1.77]], "B_at_the_top": {"height_A": 1.56, "neighbours_A": {"Cu": [2.1], "Al": [2.17, 2.19, 2.19, 2.3]}, "next_atom_beyond_those_A": 2.66, "Voronoi_volume_A3": 11.3}, "top_over_its_two_ends_eV": {"r²SCAN": [0.66, 0.19]}, "top_over_the_lowest_form_eV": {"r²SCAN": 0.66}}, {"hop": 2, "between_forms": ["B", "D"], "atoms_that_move_A": [["B", 1.38], ["Al", 0.81]], "B_at_the_top": {"height_A": 0.43, "neighbours_A": {"Al": [2.06, 2.12, 2.16, 2.39, 2.41], "Cu": [2.17]}, "next_atom_beyond_those_A": 2.85, "Voronoi_volume_A3": 11.4}, "top_over_its_two_ends_eV": {"r²SCAN": [0.46, 0.02]}, "top_over_the_lowest_form_eV": {"r²SCAN": 0.94}}, {"hop": 3, "between_forms": ["D", "C"], "atoms_that_move_A": [["B", 1.69]], "B_at_the_top": {"height_A": 0.0, "neighbours_A": {"Al": [2.16, 2.21, 2.21, 2.23]}, "next_atom_beyond_those_A": 2.52, "Voronoi_volume_A3": 11.8}, "top_over_its_two_ends_eV": {"r²SCAN": [0.06, 0.36]}, "top_over_the_lowest_form_eV": {"r²SCAN": 0.98}}, {"hop": 4, "between_forms": ["A", "C"], "atoms_that_move_A": [["B", 2.32], ["Al", 0.94]], "B_at_the_top": {"height_A": 0.76, "neighbours_A": {"Cu": [2.05, 2.14], "Al": [2.08, 2.16]}, "next_atom_beyond_those_A": 2.46, "Voronoi_volume_A3": 11.9}, "top_over_its_two_ends_eV": {"r²SCAN": [1.2, 0.59]}, "top_over_the_lowest_form_eV": {"r²SCAN": 1.2}}], "lowest_route_along_[010]": {"hops_in_a_repeat": 4, "repeat_A": {"[010]": 3.0, "[-101]": 3.84}, "highest_hop": 4, "migration_barrier_eV": {"r²SCAN": 1.2, "PBEsol": 1.15, "RPBE": 1.05}}, "lowest_route_along_[-101]": {"hops_in_a_repeat": 4, "repeat_A": {"[010]": 3.0, "[-101]": 3.84}, "highest_hop": 4, "migration_barrier_eV": {"r²SCAN": 1.2, "PBEsol": 1.15, "RPBE": 1.05}}}], "result": {"in the perfect crystal": {"migration_barrier_eV": {"r²SCAN": 0.28, "PBEsol": 0.27, "RPBE": 0.25}}, "along [010]": {"migration_barrier_eV": {"r²SCAN": 1.2, "PBEsol": 1.15, "RPBE": 1.05}}, "along [-101]": {"migration_barrier_eV": {"r²SCAN": 1.2, "PBEsol": 1.15, "RPBE": 1.05}}, "segregation_energy_eV_negative_if_bound": {"r²SCAN": -0.39, "PBEsol": -0.38, "RPBE": -0.29}, "easiest_top_over_the_lowest_state_in_the_perfect_crystal_eV": {"r²SCAN": 0.81, "PBEsol": 0.77, "RPBE": 0.75}, "easiest_direction_less_the_perfect_crystal_eV": {"r²SCAN": 0.92, "PBEsol": 0.88, "RPBE": 0.79}, "agreement": "The methods agree on the sign. In r²SCAN, PBEsol and RPBE the migration barrier is higher along the boundary. They span 0.13 eV, or 14% of the largest.", "with_the_segregation_energy_counted": {"about": "That difference plus the segregation energy is the change in the activation energy of the flux that this defect carries, while it's dilute and in equilibrium with the perfect crystal. A strongly bound one soon fills its sites, and then gains less. Another defect may carry more.", "easiest_direction_less_the_perfect_crystal_eV": {"r²SCAN": 0.53, "PBEsol": 0.5, "RPBE": 0.5}, "agreement": "The methods agree on the sign. In r²SCAN, PBEsol and RPBE that flux has a higher activation energy along the boundary. They span 0.03 eV, or 6% of the largest."}, "log10_rates": {"about": "The common logarithm of (kT/h) exp(−E/kT), per second, with that migration barrier as E. The prefactor is assumed, and entropies and correlation are left out, so it may be off by a few powers of ten. It's for a defect that is already there.", "at_100_C": {"easiest direction": {"r²SCAN": -3.3, "PBEsol": -2.6, "RPBE": -1.3, "spread": 2.0}, "perfect crystal": {"r²SCAN": 9.1, "PBEsol": 9.2, "RPBE": 9.5, "spread": 0.4}}, "at_400_C": {"easiest direction": {"r²SCAN": 4.2, "PBEsol": 4.5, "RPBE": 5.3, "spread": 1.1}, "perfect crystal": {"r²SCAN": 11.1, "PBEsol": 11.1, "RPBE": 11.3, "spread": 0.2}}}}, "structures": {"of": "B as an interstitial, at the boundary, relaxed in r²SCAN", "cell_A": [[9.0021, -3.8423, 0.0], [6.0014, 7.6847, 0.0], [0.0, 0.0, 26.5595]], "boundary_at_z_A": 13.28, "symbols": "Al Al Cu Al Cu Cu Al Al Al Cu Al Cu Cu Al Al Al Cu Al Cu Cu Al Al Al Cu Al Cu Cu Al Al Al Cu Al Al Cu Al Al Cu Al Al Cu Al Al Cu Al Al Al Cu Al Cu Al Al Cu Al Al Cu Al Al Cu Al Al Cu Al Al Al Al Cu Al Al Cu Al Al Cu Al Al Cu Al Al Cu Al Al Al Cu Al Cu Al Al Cu Al Al Cu Al Al Cu Al Al Cu Al Al Al Al Cu Al Al Cu Al Al Cu Al Al Cu Al Al Cu Al Al Al Cu Al Cu Al Al Cu Al Al Cu Al Al Cu Al Al Cu Al Al Al Al Cu Al Al Cu Al Al Cu Al Al Cu Al Al Cu Al Al Al Cu Al Cu Al Al Cu Al Al Cu Al Al Cu Al Al Cu Al Al B", "lowest_form_A": [[1.08, 3.94, 0.0], [-2.0, 4.81, 0.0], [0.04, 6.2, 0.0], [-0.94, 2.45, 1.57], [-0.03, 0.06, 1.96], [-0.03, 0.06, 24.6], [-0.94, 2.45, 24.99], [7.08, 3.94, 0.0], [4.01, 4.81, 0.0], [6.04, 6.2, 0.0], [5.07, 2.45, 1.57], [5.97, 0.06, 1.96], [5.97, 0.06, 24.6], [5.07, 2.45, 24.99], [4.08, 7.78, 0.0], [1.0, 8.65, 0.0], [3.04, 10.04, 0.0], [2.07, 6.29, 1.57], [2.97, 3.9, 1.96], [2.97, 3.9, 24.6], [2.07, 6.29, 24.99], [10.08, 7.78, 0.0], [7.01, 8.65, 0.0], [9.04, 10.04, 0.0], [8.07, 6.29, 1.57], [8.97, 3.9, 1.96], [8.97, 3.9, 24.6], [8.07, 6.29, 24.99], [-0.89, 5.42, 2.36], [0.97, 3.91, 3.5], [0.01, 1.58, 3.81], [-2.04, 3.07, 4.17], [-0.94, 5.41, 5.36], [0.02, 3.06, 5.7], [2.07, 4.55, 6.04], [-2.02, 3.05, 7.23], [0.02, 4.55, 7.56], [0.98, 2.21, 7.91], [2.08, 4.54, 9.11], [0.05, 6.03, 9.44], [-0.94, 3.72, 9.76], [0.93, 2.26, 10.92], [0.09, 7.55, 11.31], [0.94, 5.19, 11.72], [-1.06, 3.75, 13.3], [1.97, 2.94, 13.33], [-0.03, 1.49, 13.32], [0.93, 5.29, 14.85], [0.02, 7.68, 15.2], [0.9, 2.28, 15.69], [-0.97, 3.79, 16.8], [-0.0, 6.13, 17.09], [2.03, 4.64, 17.48], [0.96, 2.28, 18.66], [-0.02, 4.62, 18.99], [-2.05, 3.12, 19.34], [2.03, 4.61, 20.52], [-0.0, 3.11, 20.87], [-0.97, 5.45, 21.2], [-2.05, 3.09, 22.39], [-0.01, 1.6, 22.75], [0.96, 3.93, 23.06], [-0.91, 5.43, 24.2], [5.11, 5.42, 2.37], [6.97, 3.91, 3.5], [6.01, 1.57, 3.81], [3.96, 3.07, 4.17], [5.06, 5.41, 5.35], [6.01, 3.05, 5.69], [8.06, 4.55, 6.03], [3.97, 3.05, 7.24], [6.02, 4.55, 7.55], [6.98, 2.2, 7.9], [8.06, 4.51, 9.07], [6.03, 6.05, 9.44], [5.07, 3.71, 9.76], [6.95, 2.2, 10.89], [6.21, 7.59, 11.37], [6.96, 5.18, 11.65], [4.92, 3.73, 13.27], [7.93, 2.94, 13.26], [5.94, 1.46, 13.24], [6.9, 5.21, 14.9], [6.0, 7.63, 15.28], [6.9, 2.28, 15.63], [5.04, 3.78, 16.8], [5.99, 6.11, 17.13], [8.04, 4.62, 17.45], [6.96, 2.27, 18.65], [6.0, 4.61, 19.0], [3.95, 3.12, 19.34], [8.04, 4.6, 20.53], [5.99, 3.1, 20.87], [5.03, 5.45, 21.2], [3.96, 3.1, 22.39], [6.0, 1.6, 22.75], [6.96, 3.93, 23.06], [5.1, 5.43, 24.2], [2.1, 9.27, 2.36], [3.96, 7.76, 3.5], [3.0, 5.42, 3.81], [0.96, 6.92, 4.17], [2.07, 9.25, 5.36], [3.01, 6.9, 5.7], [5.06, 8.41, 6.03], [0.98, 6.9, 7.24], [3.03, 8.39, 7.58], [3.98, 6.04, 7.9], [5.1, 8.38, 9.11], [3.06, 9.88, 9.46], [2.12, 7.5, 9.77], [4.0, 6.03, 10.94], [3.06, 11.44, 11.31], [4.05, 9.05, 11.68], [1.91, 7.59, 13.27], [5.01, 6.72, 13.3], [2.98, 5.34, 13.28], [3.94, 9.06, 14.9], [3.06, 11.48, 15.24], [3.9, 6.14, 15.68], [2.01, 7.65, 16.78], [2.99, 9.96, 17.1], [5.04, 8.46, 17.5], [3.95, 6.11, 18.67], [2.99, 8.46, 18.99], [0.95, 6.96, 19.32], [5.03, 8.45, 20.53], [2.99, 6.95, 20.87], [2.03, 9.29, 21.2], [0.95, 6.94, 22.39], [2.99, 5.44, 22.75], [3.96, 7.77, 23.06], [2.09, 9.28, 24.19], [8.11, 9.27, 2.36], [9.97, 7.76, 3.51], [9.01, 5.42, 3.81], [6.97, 6.92, 4.17], [8.06, 9.25, 5.36], [9.02, 6.9, 5.71], [11.07, 8.39, 6.04], [6.96, 6.9, 7.2], [9.04, 8.4, 7.58], [9.99, 6.04, 7.9], [11.08, 8.42, 9.11], [9.04, 9.89, 9.47], [8.07, 7.54, 9.7], [10.02, 5.96, 10.84], [9.07, 11.41, 11.35], [9.8, 8.91, 11.76], [8.02, 7.74, 13.8], [11.15, 6.6, 13.27], [8.95, 5.42, 13.21], [10.02, 9.19, 14.92], [9.02, 11.54, 15.28], [9.89, 6.16, 15.62], [8.03, 7.63, 16.82], [9.0, 9.97, 17.12], [11.04, 8.46, 17.47], [9.95, 6.11, 18.66], [9.0, 8.46, 19.0], [6.95, 6.95, 19.35], [11.04, 8.45, 20.53], [9.0, 6.94, 20.87], [8.04, 9.29, 21.2], [6.96, 6.94, 22.39], [8.99, 5.44, 22.75], [9.96, 7.77, 23.06], [8.1, 9.28, 24.2], [2.42, -0.61, 11.81]], "top_of_the_easiest_route_A": [[1.08, 3.94, 0.0], [-2.0, 4.81, 0.0], [0.04, 6.2, 0.0], [-0.94, 2.45, 1.57], [-0.03, 0.06, 1.96], [-0.03, 0.06, 24.6], [-0.94, 2.45, 24.99], [7.08, 3.94, 0.0], [4.01, 4.81, 0.0], [6.04, 6.2, 0.0], [5.07, 2.45, 1.57], [5.97, 0.06, 1.96], [5.97, 0.06, 24.6], [5.07, 2.45, 24.99], [4.08, 7.78, 0.0], [1.0, 8.65, 0.0], [3.04, 10.04, 0.0], [2.07, 6.29, 1.57], [2.97, 3.9, 1.96], [2.97, 3.9, 24.6], [2.07, 6.29, 24.99], [10.08, 7.78, 0.0], [7.01, 8.65, 0.0], [9.04, 10.04, 0.0], [8.07, 6.29, 1.57], [8.97, 3.9, 1.96], [8.97, 3.9, 24.6], [8.07, 6.29, 24.99], [-0.9, 5.43, 2.36], [0.96, 3.92, 3.5], [-0.0, 1.58, 3.81], [-2.05, 3.07, 4.17], [-0.96, 5.42, 5.36], [-0.01, 3.07, 5.7], [2.04, 4.57, 6.04], [-2.05, 3.07, 7.23], [-0.0, 4.57, 7.56], [0.95, 2.22, 7.91], [2.03, 4.56, 9.11], [0.0, 6.06, 9.46], [-0.96, 3.73, 9.75], [0.9, 2.26, 10.92], [0.06, 7.62, 11.31], [0.96, 5.24, 11.72], [-0.98, 3.68, 13.28], [2.05, 2.92, 13.32], [0.11, 1.36, 13.27], [0.97, 5.27, 14.85], [0.05, 7.68, 15.22], [0.95, 2.28, 15.69], [-0.92, 3.77, 16.81], [0.04, 6.12, 17.1], [2.07, 4.64, 17.48], [0.99, 2.28, 18.67], [0.02, 4.61, 19.0], [-2.02, 3.11, 19.34], [2.06, 4.6, 20.53], [0.02, 3.1, 20.87], [-0.94, 5.44, 21.21], [-2.03, 3.1, 22.39], [0.01, 1.6, 22.76], [0.97, 3.93, 23.07], [-0.9, 5.43, 24.2], [5.1, 5.43, 2.37], [6.96, 3.91, 3.5], [6.0, 1.58, 3.81], [3.95, 3.07, 4.17], [5.04, 5.41, 5.35], [5.99, 3.06, 5.69], [8.04, 4.56, 6.03], [3.94, 3.05, 7.23], [5.98, 4.54, 7.55], [6.95, 2.21, 7.91], [8.05, 4.57, 9.07], [5.97, 6.04, 9.41], [5.02, 3.7, 9.76], [6.92, 2.22, 10.9], [5.99, 7.6, 11.26], [6.85, 5.04, 11.58], [4.95, 3.73, 13.23], [8.02, 2.9, 13.27], [6.05, 1.46, 13.27], [6.9, 5.17, 14.9], [6.03, 7.63, 15.31], [6.97, 2.27, 15.66], [5.08, 3.78, 16.82], [6.03, 6.1, 17.14], [8.07, 4.6, 17.48], [6.99, 2.26, 18.66], [6.03, 4.6, 19.01], [3.98, 3.11, 19.35], [8.06, 4.59, 20.53], [6.02, 3.09, 20.88], [5.05, 5.44, 21.21], [3.97, 3.09, 22.39], [6.01, 1.59, 22.76], [6.97, 3.93, 23.07], [5.1, 5.43, 24.2], [2.1, 9.27, 2.37], [3.96, 7.76, 3.5], [2.99, 5.42, 3.81], [0.95, 6.92, 4.17], [2.04, 9.26, 5.36], [2.99, 6.91, 5.69], [5.04, 8.41, 6.03], [0.95, 6.91, 7.23], [3.0, 8.41, 7.57], [3.93, 6.04, 7.89], [5.04, 8.4, 9.07], [3.01, 9.91, 9.46], [2.04, 7.58, 9.77], [3.9, 6.06, 10.9], [3.06, 11.44, 11.32], [3.98, 9.05, 11.7], [1.87, 7.61, 13.27], [5.12, 6.62, 13.28], [3.0, 5.36, 13.28], [3.98, 9.03, 14.86], [3.14, 11.46, 15.24], [3.94, 6.14, 15.67], [2.06, 7.63, 16.79], [3.03, 9.96, 17.11], [5.07, 8.46, 17.51], [3.99, 6.11, 18.68], [3.02, 8.46, 19.0], [0.98, 6.95, 19.33], [5.05, 8.44, 20.53], [3.01, 6.94, 20.87], [2.06, 9.28, 21.2], [0.97, 6.94, 22.39], [3.01, 5.44, 22.76], [3.97, 7.77, 23.06], [2.1, 9.27, 24.2], [8.1, 9.27, 2.37], [9.96, 7.75, 3.5], [9.0, 5.42, 3.81], [6.95, 6.91, 4.17], [8.04, 9.26, 5.37], [8.99, 6.9, 5.7], [11.04, 8.4, 6.04], [6.95, 6.9, 7.22], [8.99, 8.4, 7.58], [9.97, 6.07, 7.9], [11.04, 8.4, 9.09], [8.99, 9.88, 9.48], [8.03, 7.54, 9.79], [9.93, 6.08, 10.91], [9.02, 11.44, 11.32], [10.04, 9.12, 11.7], [8.31, 7.85, 14.14], [11.12, 6.64, 13.3], [8.89, 5.48, 13.23], [10.26, 9.35, 14.97], [9.07, 11.56, 15.28], [9.96, 6.13, 15.67], [8.05, 7.61, 16.88], [9.04, 9.98, 17.13], [11.08, 8.45, 17.48], [9.98, 6.1, 18.66], [9.03, 8.46, 19.01], [6.97, 6.95, 19.37], [11.06, 8.44, 20.54], [9.02, 6.94, 20.87], [8.06, 9.28, 21.21], [6.97, 6.94, 22.39], [9.01, 5.44, 22.75], [9.97, 7.77, 23.06], [8.11, 9.27, 24.2], [1.44, -0.79, 12.52]]}, "run_times": ["search for forms and paths on the learned potential PET-MAD (169 atoms): 3,503 s on 16 vCPUs (AMD EPYC).", "r²SCAN relaxations of forms, paths and saddles in the DFT code, 4 runs (169 atoms): 12 to 66 s each on one H100.", "force constants on the learned potential PET-MAD, from which DFT's optimiser starts, 3 runs (169 atoms): 67 to 154 s each on 8 vCPUs (AMD EPYC, Intel Xeon).", "search for forms and paths on the learned potential PET-MAD, 6 runs (97 to 169 atoms): 2 to 394 s each on 8 vCPUs (AMD EPYC, Intel Xeon).", "r²SCAN single point, with a search for lower electronic states, in the DFT code, 8 runs (169 atoms): 29 to 42 s each on one H100.", "PBEsol stresses of the perfect crystal, for its lattice, in the DFT code (6 atoms): 51 s on 16 vCPUs (AMD EPYC).", "PBEsol single point, with a search for lower electronic states, in the DFT code, 2 runs (169 atoms): 19 to 23 s each on one H100.", "RPBE stresses of the perfect crystal, for its lattice, in the DFT code (6 atoms): 49 s on 16 vCPUs (AMD EPYC).", "RPBE single point, with a search for lower electronic states, in the DFT code, 2 runs (169 atoms): 19 to 23 s each on one H100.", "r²SCAN single point, with a search for lower electronic states, in the DFT code (168 atoms): 33 s on one H200.", "PBEsol single point, with a search for lower electronic states, in the DFT code (168 atoms): 17 s on one H200.", "RPBE single point, with a search for lower electronic states, in the DFT code (168 atoms): 19 s on one H200.", "r²SCAN relaxations of forms, paths and saddles in the DFT code, 4 runs (97 atoms): 131 to 252 s each on 8 vCPUs (AMD EPYC 9755).", "r²SCAN single point, with a search for lower electronic states, in the DFT code, 5 runs (96 to 97 atoms): 210 to 553 s each on 8 vCPUs (AMD EPYC, AMD EPYC 9755).", "PBEsol single point, with a search for lower electronic states, in the DFT code, 3 runs (96 to 97 atoms): 120 to 167 s each on 8 vCPUs (AMD EPYC, AMD EPYC 9755, Intel Xeon 6975P-C).", "RPBE single point, with a search for lower electronic states, in the DFT code, 3 runs (96 to 97 atoms): 129 to 157 s each on 8 vCPUs (AMD EPYC, AMD EPYC 9755)."]}